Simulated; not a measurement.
{"series": "Paramagnetic defects on a site of Ga in wurtzite GaN, at the charge -2", "what_changes": "what is there (a small v is a vacancy)", "about": "These values are gathered from the members' own records, and the series may have further members that aren't given here. A pair of members is compared in the methods that have both. The methods disagree on it if two put it in opposite orders, each by more than any stated margin, and it's otherwise too close to tell if one is within that margin. Signs are counted likewise. A percentage is null where the mean size is within the margin. Agreement between methods doesn't show that they're right.", "quantities": [{"quantity": "the principal hyperfine coupling of ⁶⁹Ga, for the shell and along the axis where it's largest in HSE06, in MHz", "methods_and_checks": ["These are calculated by DFT in VASP, in HSE06, a dielectric-dependent PBE0, r²SCAN and PBEsol, all at HSE06's static structure, with no spin–orbit coupling. Even in the hybrids, a small isotropic part can be off by tens of per cent or more for that reason, as each record's tests on radicals show. Each cell has one k-point. For the same spin density a coupling goes as 1/S. Against measured couplings, HSE06's median error in size was 7% for nuclei other than transition-metal guests' own, which passed our check, and 39% for those, which missed it: d³ and d⁵ ions were too small, and the d⁷ and d⁸ ions of Co, Ni and Cu too large."], "members": [{"member": "N_Ga, S = 1", "note": "another state is close; perhaps not the lowest state", "HSE06": 210.0, "DD-PBE0": 219.0, "r²SCAN": 228.0, "PBEsol": 251.0}, {"member": "v_Ga, S = 1/2", "HSE06": -104.0, "DD-PBE0": -98.8, "r²SCAN": -104.0, "PBEsol": -76.3}], "agreement": {"margin": 1.0, "all methods": {"on_each_member's_sign": {"agree": 2, "disagree": 0}, "on_each_pair's_order": {"agree": 1, "disagree": 0}}, "DD-PBE0 against HSE06": {"on_each_member's_sign": {"agree": 2, "disagree": 0}, "on_each_pair's_order": {"agree": 1, "disagree": 0}, "mean_difference": 7.1, "mean_absolute_difference_as_percent_of_the_mean_size": 4.5, "mean_absolute_difference_in_changes_between_members_as_percent_of_their_mean_size": 1.2}, "r²SCAN against HSE06": {"on_each_member's_sign": {"agree": 2, "disagree": 0}, "on_each_pair's_order": {"agree": 1, "disagree": 0}, "mean_difference": 9.0, "mean_absolute_difference_as_percent_of_the_mean_size": 5.7, "mean_absolute_difference_in_changes_between_members_as_percent_of_their_mean_size": 5.7}, "PBEsol against HSE06": {"on_each_member's_sign": {"agree": 2, "disagree": 0}, "on_each_pair's_order": {"agree": 1, "disagree": 0}, "mean_difference": 34.4, "mean_absolute_difference_as_percent_of_the_mean_size": 21.9, "mean_absolute_difference_in_changes_between_members_as_percent_of_their_mean_size": 4.2}}}, {"quantity": "the principal hyperfine coupling of ¹⁴N, for the shell and along the axis where it's largest in HSE06, in MHz", "methods_and_checks": ["These are calculated by DFT in VASP, in HSE06, a dielectric-dependent PBE0, r²SCAN and PBEsol, all at HSE06's static structure, with no spin–orbit coupling. Even in the hybrids, a small isotropic part can be off by tens of per cent or more for that reason, as each record's tests on radicals show. Each cell has one k-point. For the same spin density a coupling goes as 1/S. Against measured couplings, HSE06's median error in size was 7% for nuclei other than transition-metal guests' own, which passed our check, and 39% for those, which missed it: d³ and d⁵ ions were too small, and the d⁷ and d⁸ ions of Co, Ni and Cu too large."], "members": [{"member": "N_Ga, S = 1", "note": "another state is close; perhaps not the lowest state", "HSE06": 59.8, "DD-PBE0": 57.3, "PBEsol": 50.7}, {"member": "v_Ga, S = 1/2", "HSE06": 116.0, "DD-PBE0": 110.0, "r²SCAN": 133.0, "PBEsol": 75.1}]}]}